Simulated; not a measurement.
{"material": "Pm-3m LaMg(110) on Pm-3m LaAlO₃(110)", "family": "metals on semiconductors and insulators", "design": {"substrate": "LaAlO3 Pm-3m", "film": "LaMg", "fit": 1}, "method": "One abrupt interface between two stoichiometric slabs in vacuum, at 0 K, with the film strained to the substrate. Indices are on the axes of each space group's standard setting. Each crystal was relaxed beforehand in r²SCAN+rVV10 in VASP. The learned potential PET-MAD ranked its faces and endings, and with D3 chose the arrangement, and but for magnetic metals and some other magnets set the film's thinning and inner displacements and each slab's far face, which DFT holds as they are. r²SCAN+rVV10 in our DFT code (PAW, 480 eV, dipole correction) relaxed up to 6 Å on each side of the interface, and the same atoms of each slab alone, for up to three pairs of endings. The values are those of the pair with the highest work of separation less the cost of its two cuts, which is the potential's less what the bare slabs gain in DFT. Band edges are those of the unstrained bulk crystals in HSE06, plus any spin–orbit shift from r²SCAN in VASP, lined up by the atoms' potentials in each slab's middle, and followed to the interface along any field there.", "check_against_measurements": {"summary": "The barriers were compared with published measurements on 249 pairs, whatever face was measured and with a pair's two barriers related by its measured gap, and were 0.45 eV off for electrons and 0.53 for holes (root mean square), with the largest misses on wide gaps. Their differences between two substrates under one metal beat predicting none, though for electrons only narrowly without the gaps of over 5 eV, but those between two metals on one substrate didn't: they were 0.44 eV off against 0.38, though 70% of those measured at 0.2 eV or more had the right sign. The works were compared with those of 62 pairs, mostly from liquid drops on ceramics or glass and then raised by 28% (the median by which the solid metals' calculated surface energies exceed their liquids' measured surface tensions), and were 0.76 J/m² too high on average, most of all on nitrides, SiC and diamond, and their differences were worse than predicting none (1.04 against 0.54 J/m²). The dipole is unchecked. Where two metals' barriers were calculated to differ by 0.65 eV or more, the measured difference was typically a third of that, so a ranking of metals is the calculation's, and may not hold in real contacts. The 25 electron barriers that were calculated at 0.6 eV or less, with 1.5 eV or more for holes, were 0.5 eV too low on average. About a fifth of the library was added after this comparison: most of its magnets, ordered alloys and semimetals, every crystal of over 24 atoms, and those with Pr, Nd or a noble gas. Eleven electron barriers with those metals, seven of them Cr's, were then 0.77 eV off, or 0.43 without Cr on BN, which was 2.2 eV too low. Three more were stopped unfinished.", "properties": {"electron barrier": {"bar": "missed, with an error in a change of substrate of 0.63 eV, against a bar of 0.40 and 1.31 for predicting no change", "least_change_taken_as_resolved": "0.65 eV"}, "hole barrier": {"bar": "missed, with an error in a change of substrate of 0.80 eV, against a bar of 0.40 and 1.71 for predicting no change", "least_change_taken_as_resolved": "0.8 eV"}}, "failed": {"a barrier's change between two metals on one substrate": "an error of 0.44 eV, against a bar of 0.40 and 0.38 for predicting no change", "work of separation": "an error in a change of 1.04 J/m², against a bar of 0.45 and 0.54 for predicting no change"}}, "known_limit": "Against measurements of liquid metals on crystals with a gap, this method's works of separation did worse than predicting no change. They are those of ideal, clean faces, and can be many times the measured ones, above all on diamond, SiC and nitrides.", "warnings": ["Nothing tests how far the two crystals would react in time, or whether this interface could be grown. Other faces, endings or oxygen contents can give very different values."], "caution": "Some of these results are doubtful; see the notes after them.", "substrate": {"formula": "LaAlO3", "space_group": "Pm-3m", "lattice_lengths_A": [3.775, 3.775, 3.775], "face": "(110)", "cells_in_the_ending": 1, "outer_planes_before_relaxing": "O, LaAlO at 1.3 Å, O₂ at 2.7 Å (the cut goes through a plane of O₂, and leaves it partly filled, with O)", "on_the_relaxed_bare_face": "each element's outermost atom lies at a depth of 0.0 Å for O, 0.9 Å for La and 1.1 Å for Al", "hse06_gap_eV": 4.87, "r2scan_rvv10_gap_without_spin_orbit_coupling_eV": 4.0, "spin_orbit_coupling_included": true, "bare_ionisation_energy_eV": 7.39, "bare_electron_affinity_eV": 2.52}, "film": {"formula": "LaMg", "space_group": "Pm-3m", "lattice_lengths_A": [3.963, 3.963, 3.963], "face": "(110)", "cells_in_the_ending": 1, "outer_planes_before_relaxing": "LaMg, LaMg at 2.8 Å", "on_the_relaxed_bare_face": "each element's outermost atom lies at a depth of 0.0 Å for La and 0.5 Å for Mg", "note": "The lattice lengths are the unstrained crystal's, and the bare levels the strained film's.", "bare_work_function_eV": 3.08}, "fit": "1 cell of LaMg(110) on 1 of LaAlO₃(110), with [001] along [001], in 20.2 Å² and 45 atoms; the film is strained by −4.8% and −4.8% in the plane and +2.9% along its normal", "values": {"electron_barrier_eV": 0.49, "hole_barrier_eV": 4.38, "work_of_separation_J_per_m2": 2.37, "shortest_distance_across_A": 2.09, "interface_dipole_eV": 0.06}, "standard_errors": {}, "definitions": {"electron_barrier_eV": "The substrate's conduction edge less the Fermi level.", "hole_barrier_eV": "The Fermi level less the substrate's valence edge.", "work_of_separation_J_per_m2": "The energy to part the interface into two relaxed slabs, with the film still strained.", "shortest_distance_across_A": "The shortest distance between an atom of the substrate and one of the film.", "interface_dipole_eV": "How far joining raises the film's levels against the substrate's, from where a common vacuum level puts them."}, "search": ["the learned potential PET-MAD, with D3's dispersion, relaxed 32 placings, and has a work of separation of 2.53 J/m² for this one", "LaAlO₃ ends, before relaxing and in one cell of its face, in O, LaAlO at 1.3 Å, O₂ at 2.7 Å (the cut goes through a plane of O₂, and leaves it partly filled, with O)", "LaMg ends, before relaxing and in one cell of its face, in LaMg, LaMg at 2.8 Å"], "other_endings": [], "bonding": "shortest distance across 2.09 Å (Mg–O, the film's atom first); contacts within 1.17 times their covalent radii and 0.7 Å of both atoms' shortest: Mg–O 5.0 per nm² at 2.09 Å, La–O 14.9 per nm² at 2.60–2.61 Å, La–Al 9.9 per nm² at 3.23 Å", "structure": {"cell_A": [[3.775, 0.0, 0.0], [0.0, 5.338, 0.0], [0.0, 0.0, 44.8]], "symbols": "O La Al O O O La Al O O O La Al O O O La Al O O O La Al O O O La Al O O O La Al O O La Mg La Mg La Mg La Mg La Mg", "substrate_atoms": 35, "positions_from_the_learned_potential_A": [[1.89, 4.32, 6.74], [0.0, 5.28, 7.7], [1.89, 2.82, 7.81], [0.0, 2.53, 7.64], [1.89, 1.28, 8.95], [1.89, 3.9, 9.27], [3.77, 2.65, 10.45], [1.89, 0.0, 10.42], [0.0, 0.02, 10.42], [1.89, 4.06, 11.83], [1.89, 1.38, 11.72], [0.0, 0.0, 13.1], [1.89, 2.67, 13.1], [0.0, 2.67, 13.1], [1.89, 1.33, 14.44], [1.89, 4.0, 14.44], [0.0, 2.67, 15.77], [1.89, 0.0, 15.77], [0.0, 0.0, 15.77], [1.89, 4.0, 17.1], [1.89, 1.33, 17.1], [0.0, 0.0, 18.44], [1.89, 2.67, 18.44], [0.0, 2.67, 18.44], [1.89, 1.36, 19.83], [1.89, 4.01, 19.78], [3.77, 2.67, 21.08], [1.89, 5.33, 21.11], [0.0, 0.0, 21.13], [1.89, 3.96, 22.42], [1.89, 1.27, 22.55], [0.0, 5.29, 23.71], [1.89, 2.65, 23.81], [0.0, 2.64, 23.8], [1.89, 4.04, 25.1], [0.01, 2.79, 38.06], [1.89, 0.12, 37.77], [0.0, 0.13, 35.05], [1.89, 2.8, 35.27], [0.01, 2.8, 32.27], [1.89, 0.13, 32.27], [0.01, 0.22, 29.47], [1.9, 2.9, 29.31], [0.01, 2.89, 26.39], [1.9, 0.26, 26.58]], "relaxed_positions_A": [[1.89, 4.32, 6.74], [0.0, 5.28, 7.7], [1.89, 2.82, 7.81], [0.0, 2.53, 7.64], [1.89, 1.28, 8.95], [1.89, 3.9, 9.27], [3.77, 2.65, 10.45], [1.89, 0.0, 10.42], [0.0, 0.02, 10.42], [1.89, 4.06, 11.83], [1.89, 1.38, 11.72], [0.0, 0.0, 13.1], [1.89, 2.67, 13.1], [0.0, 2.67, 13.1], [1.89, 1.33, 14.44], [1.89, 4.0, 14.44], [0.0, 2.67, 15.77], [1.89, 0.0, 15.77], [0.0, 0.0, 15.77], [1.89, 4.0, 17.1], [1.89, 1.33, 17.1], [0.0, 0.0, 18.44], [1.89, 2.67, 18.44], [0.0, 2.67, 18.44], [1.89, 1.35, 19.8], [1.89, 4.02, 19.76], [3.78, 2.66, 21.11], [1.89, 5.33, 21.11], [-0.0, 0.01, 21.1], [1.89, 3.96, 22.4], [1.89, 1.3, 22.5], [0.0, 5.36, 23.79], [1.89, 2.7, 23.76], [0.0, 2.64, 23.78], [1.89, 4.04, 25.09], [0.0, 2.82, 38.15], [1.89, 0.15, 37.86], [-0.0, 0.16, 35.14], [1.89, 2.83, 35.36], [0.0, 2.83, 32.36], [1.89, 0.16, 32.36], [0.0, 0.25, 29.47], [1.89, 2.92, 29.38], [0.0, 2.81, 26.39], [1.89, 0.14, 26.61]], "largest_force_eV_per_A": 0.049}, "notes_on_the_results": {"warnings": ["LaAlO₃'s bare levels, and so the dipole, are those of its partly filled plane, and may be far from a real surface's. So may the line-up, where the crystals hardly bond."]}, "run_times": ["structure search with the learned potential PET-MAD and D3 (45 atoms): 114 s on 16 vCPUs (AMD EPYC).", "r²SCAN+rVV10 potentials and edges of a bulk crystal in our DFT code (5 atoms): 4 s on 16 vCPUs (AMD EPYC).", "HSE06 band edges of a bulk crystal in our DFT code (5 atoms): 5 s on 16 vCPUs (AMD EPYC).", "r²SCAN+rVV10 relaxation of a slab in our DFT code, 3 runs (10 to 45 atoms): 30 to 127 s each on 16 vCPUs (AMD EPYC, Intel Xeon).", "r²SCAN+rVV10 single point of a slab in our DFT code, 3 runs (10 to 45 atoms): 21 to 82 s each on 16 vCPUs (AMD EPYC, Intel Xeon)."]}